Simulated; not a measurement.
{"subject": "Segregation of B to the Σ3 (111)[1-10] symmetric tilt boundary of Ir (fcc)", "series": ["Guests at the Σ3 (111)[1-10] symmetric tilt boundary of Ir (fcc), in which the guest changes", "B at the grain boundaries of Ir (fcc), in which the boundary changes", "B at the Σ3 (111)[1-10] symmetric tilt boundary of fcc metals, in which the host changes"], "method": "Plane-wave PAW r²SCAN, at a cutoff of 570 eV, with no spin–orbit coupling, zero-point energy or entropy. The periodic cell has 144 sites and one guest for every 0.77 nm² of the boundary, 9.4 Å from its images. Its size is fixed, and its second boundary, whose atoms are held, is 13.3 Å away. The learned potential PET-MAD proposed forms at the boundary from 33 starts. r²SCAN relaxed 5 of those forms, mostly the likeliest to be lowest. The perfect crystal, in a cell of 108 sites, was searched likewise. The starts had the guest both on sites and in holes, and an atom that it replaces goes to the perfect crystal. A guest beside a vacancy wasn't tried, and a large one may lie lower there. Relaxations ran to 0.015 eV/Å, looser than the program's default, on 6 k-points with a Gaussian smearing of 0.25 eV. Each energy is a single point on 30 k-points, at a smearing of 0.15 eV, with a search for lower electronic states, extrapolated to no smearing. In those the program solves a few k-points and interpolates to the rest, which isn't its default, and the search's trials take a coarser mesh. The other cells' meshes are about as dense. The other methods are such single points on r²SCAN's lowest structures, scaled to their own volume of Ir: PBEsol (330 eV, lengths × 0.9959) and RPBE (330 eV, lengths × 1.011). Neighbours are an element's atoms up to 1.25 times as far as its nearest. A segregation energy is a form's energy less that of the guest's lowest form in the perfect crystal, so a negative one means that the boundary binds it. Whether the guest would dissolve or precipitate isn't tested.", "known_errors": "In our tests on 14 cases in metals, twice the area moved the lowest segregation energy by 0.04 eV on average (6% of the mean size, and at most 0.20 eV), and the change in the work of separation by 0.05 eV on average (5% of the mean size, and at most 0.39 eV). Harder searches on other potentials found a form over 0.05 eV lower, in the bulk or at the boundary, in none of 40 random cases, and on the faces in 1 of 40.", "lab_check": "This sort missed its lab check, of segregation energies in metals. Differences between guests' enthalpies in one metal were off by 0.43 eV, or 139% of their measured size. The median of three of our higher-energy boundaries stood for a polycrystal. Ours is the lowest site's energy at 0 K, while a measurement is made hot, and averages over many sites.", "clean_boundary": {"method": "r²SCAN", "crystal": "fcc", "sigma": 3, "disorientation_deg": 60.0, "excess_volume_A": 0.0, "work_of_separation_J_m2": 4.87, "roomiest_hole_radius_A": 1.93, "roomiest_hole_radius_in_the_bulk_A": 1.92, "repeat_in_coincidence_cells": 1, "found_by": "A search of 3,887 trials on interatomic potentials, ranked by the learned PET-MAD, varied the grains' slide, the boundary's number of atoms and its repeat, at the crystal's composition. r²SCAN relaxed the lowest candidates, and this is the lowest of those that ended soundly, or the simplest that ties with it."}, "in_the_perfect_crystal": [{"form": "interstitial", "r²SCAN": {"nearest_site_of_the_clean_cell_A": 1.92, "guest_to_neighbours_A": {"Ir": [2.05, 2.05, 2.05, 2.05, 2.05, 2.05]}, "guest_Voronoi_volume_A3": 8.6, "largest_move_of_the_host_A": 0.13, "guest_Bader_charge_e": 0.39}}, {"form": "in place of Ir", "r²SCAN": {"site_without_the_guest": {"neighbours": "12 Ir at a mean 2.72 Å", "Voronoi_volume_A3": 14.2}, "guest_off_that_site_A": 1.4, "guest_to_neighbours_A": {"Ir": [2.04, 2.04, 2.04, 2.04, 2.45]}, "guest_Voronoi_volume_A3": 12.5, "largest_move_of_the_host_A": 0.07, "guest_Bader_charge_e": 0.48, "above_the_lowest_eV": 0.61}}], "at_the_boundary": [{"form": "interstitial, 3.3 Å from the plane", "such_places_per_nm2": 31.24, "r²SCAN": {"nearest_site_of_the_clean_cell_A": 1.91, "guest_to_neighbours_A": {"Ir": [2.05, 2.05, 2.05, 2.05, 2.06, 2.06]}, "guest_Voronoi_volume_A3": 8.6, "largest_move_of_the_host_A": 0.14, "guest_Bader_charge_e": 0.39, "segregation_energy_eV": 0.02}}, {"form": "interstitial, 1.2 Å from the plane", "such_places_per_nm2": 31.24, "r²SCAN": {"nearest_site_of_the_clean_cell_A": 1.9, "guest_to_neighbours_A": {"Ir": [2.04, 2.04, 2.04, 2.07, 2.07, 2.07]}, "guest_Voronoi_volume_A3": 8.7, "largest_move_of_the_host_A": 0.14, "guest_Bader_charge_e": 0.34, "segregation_energy_eV": 0.18}}, {"form": "in place of Ir, 3.0 Å from the plane", "such_places_per_nm2": 31.24, "r²SCAN": {"site_without_the_guest": {"neighbours": "12 Ir at a mean 2.72 Å", "Voronoi_volume_A3": 14.2}, "guest_off_that_site_A": 1.39, "guest_to_neighbours_A": {"Ir": [2.04, 2.04, 2.04, 2.04, 2.46]}, "guest_Voronoi_volume_A3": 12.4, "largest_move_of_the_host_A": 0.08, "guest_Bader_charge_e": 0.49, "segregation_energy_eV": 0.49}}, {"form": "in place of Ir, 0.8 Å from the plane", "such_places_per_nm2": 15.62, "r²SCAN": {"site_without_the_guest": {"neighbours": "12 Ir at a mean 2.73 Å", "Voronoi_volume_A3": 14.3}, "guest_off_that_site_A": 1.38, "guest_to_neighbours_A": {"Ir": [2.04, 2.04, 2.05, 2.05, 2.47]}, "guest_Voronoi_volume_A3": 12.5, "largest_move_of_the_host_A": 0.08, "guest_Bader_charge_e": 0.45, "segregation_energy_eV": 0.5}}, {"form": "interstitial, 0.7 Å from the plane", "such_places_per_nm2": 31.24, "r²SCAN": {"nearest_site_of_the_clean_cell_A": 1.53, "guest_to_neighbours_A": {"Ir": [1.9, 1.96, 1.96, 1.96]}, "guest_Voronoi_volume_A3": 10.5, "largest_move_of_the_host_A": 0.36, "guest_Bader_charge_e": 1.07, "segregation_energy_eV": 1.6}}], "lowest_form": {"segregation_energy_eV": {"r²SCAN": 0.02, "PBEsol": 0.01, "RPBE": 0.02}, "agreement": "In r²SCAN, PBEsol and RPBE the value is within 0.05 eV of zero."}, "cohesion": {"method": "The cell is parted at the weakest cut that was found for the clean boundary (others may be as weak) by 13 Å of vacuum, with a dipole correction, and relaxed. The change in the work of separation is the guest's energy on the faces less that in its lowest form at the boundary (Rice and Wang's measure), so a positive one strengthens it and a negative one embrittles it. This is ideal brittle parting, with no plasticity, and it matters only as far as the guest gathers there. r²SCAN relaxed 3 of the potential's forms on the faces.", "lab_check": "This sort passed its lab check, of the sign of a guest's effect on cohesion in metals. Most of those measurements are loose, and the size of the change is unchecked.", "with_the_guest_in_its_lowest_form_on_or_just_under_either_face": {"form": "added, 1.2 Å beyond the outermost plane of a face", "r²SCAN": {"guest_to_neighbours_A": {"Ir": [2.01, 2.01, 2.01]}, "largest_move_of_the_host_A": 0.11, "guest_Bader_charge_e": 0.49, "change_in_work_function_eV": -0.01, "segregation_energy_eV": -1.35}, "change_in_work_of_separation_eV_per_guest": {"r²SCAN": -1.37, "PBEsol": -1.3, "RPBE": -1.12}, "at_this_coverage": {"r²SCAN": {"J_m2": -0.29, "percent_of_the_clean_work": -5.9}}, "agreement": "The methods agree on the sign. In r²SCAN, PBEsol and RPBE it lowers the work of separation of the boundary. They span 0.25 eV, or 18% of the largest."}, "with_the_guest_left_where_that_cut_finds_it": {"form": "added, 0.9 Å beneath the outermost plane of a face", "r²SCAN": {"guest_to_neighbours_A": {"Ir": [2.04, 2.04, 2.04, 2.11, 2.11, 2.11]}, "guest_Voronoi_volume_A3": 8.9, "largest_move_of_the_host_A": 0.25, "guest_Bader_charge_e": 0.39, "change_in_work_function_eV": 0.03, "segregation_energy_eV": -0.51}, "change_in_work_of_separation_eV_per_guest": {"r²SCAN": -0.53, "PBEsol": -0.54, "RPBE": -0.47}, "at_this_coverage": {"r²SCAN": {"J_m2": -0.11, "percent_of_the_clean_work": -2.3}}, "agreement": "The methods agree on the sign. In r²SCAN, PBEsol and RPBE it lowers the work of this parting, which isn't the easiest. They span 0.07 eV, or 13% of the largest."}}, "structure": {"about": "The lowest form at the boundary, relaxed in r²SCAN, in Å, from the guest outwards. The boundary is normal to z.", "cell": [[8.156, -4.709, 0.0], [8.156, 4.709, 0.0], [0.0, 0.0, 26.646]], "atoms": "B 0.00 0.00 0.00; Ir 1.45 0.84 1.18; Ir 0.00 -1.68 1.18; Ir -1.45 0.84 1.18; Ir 1.45 -0.84 -1.19; Ir -1.45 -0.84 -1.19; Ir 0.00 1.67 -1.19; Ir 2.74 -1.58 1.11; Ir -2.74 -1.58 1.11; Ir 0.00 3.16 1.11; Ir 0.00 -3.16 -1.12; Ir 2.74 1.58 -1.12; Ir -2.74 1.58 -1.13; Ir 0.00 0.00 3.37; Ir 0.00 0.00 -3.38; Ir 4.09 0.78 1.10; Ir -4.09 0.78 1.10; Ir 4.09 -0.78 -1.11; Ir -4.09 -0.78 -1.11; Ir -2.73 -0.01 3.35; Ir -1.36 2.36 3.35; Ir 1.36 2.36 3.35; Ir -1.37 -2.36 3.35; Ir 2.73 -0.01 3.35; Ir 1.37 -2.36 3.35; Ir 1.36 -2.36 -3.36; Ir 2.72 0.01 -3.36; Ir -1.36 -2.36 -3.36; Ir 1.37 2.36 -3.36; Ir -2.73 0.01 -3.36; Ir -1.37 2.36 -3.36; Ir 5.44 -1.55 1.10; Ir -5.44 -1.55 1.10; Ir 5.44 1.56 -1.11; Ir -5.44 1.56 -1.11; Ir -4.08 -2.35 3.34; Ir 0.00 4.71 3.34; Ir -4.08 2.35 3.34; Ir 0.00 -4.71 -3.35; Ir 4.08 -2.35 -3.35; Ir 4.08 2.36 -3.35; Ir 0.00 -1.57 -5.57; Ir 1.36 0.79 -5.57; Ir -1.37 0.79 -5.58; Ir -1.36 0.79 5.58; Ir 1.36 0.79 5.58; Ir 0.00 -1.57 5.58; Ir -5.44 0.00 3.34; Ir 5.44 0.00 3.34; Ir 5.44 0.00 -3.35; Ir -5.44 0.00 -3.35; Ir 2.72 -1.57 -5.57; Ir 2.72 -1.57 5.57; Ir -2.72 -1.57 -5.57; Ir 0.00 3.14 -5.57; Ir 0.00 3.14 5.58; Ir -2.72 -1.57 5.58; Ir 6.78 0.78 1.10; Ir -6.78 0.78 1.10; Ir 6.78 -0.78 -1.11; Ir -6.79 -0.78 -1.11; Ir -4.08 0.78 5.57; Ir 1.36 -3.92 -5.57; Ir 4.08 0.79 -5.57; Ir 4.08 0.78 5.57; Ir -4.08 0.79 -5.57; Ir 1.36 -0.78 -7.78; Ir -1.36 -0.78 -7.78; Ir 0.00 1.57 -7.78; Ir 1.36 -0.79 7.78; Ir -1.36 -0.79 7.78; Ir 0.00 1.57 7.78; Ir 5.44 -1.57 -5.57; Ir -5.44 -1.57 5.57; Ir 5.44 -1.57 5.57; Ir -5.44 -1.57 -5.57; Ir 0.00 -3.14 -7.78; Ir 2.72 1.57 -7.78; Ir -2.72 1.57 -7.78; Ir 2.72 1.57 7.78; Ir 0.00 -3.14 7.78; Ir -2.72 1.57 7.78; Ir 4.08 -0.78 -7.78; Ir 2.72 -3.14 -7.78; Ir -2.72 -3.14 -7.78; Ir 1.36 3.92 -7.78; Ir -4.08 -0.78 -7.78; Ir -1.36 3.92 -7.78; Ir 4.08 -0.78 7.78; Ir -4.08 -0.78 7.78; Ir 6.79 0.79 -5.57; Ir 6.80 0.79 5.57; Ir -6.80 0.79 5.57; Ir 5.44 1.57 7.78; Ir -5.44 1.57 7.78; Ir 0.00 0.00 10.00; Ir 0.00 0.00 -10.00; Ir 6.80 -0.78 7.78; Ir -6.80 -0.78 7.78; Ir 1.36 -2.35 10.00; Ir 2.72 0.00 10.00; Ir -2.72 0.00 10.00; Ir -1.36 -2.35 10.00; Ir -1.36 2.35 10.00; Ir 1.36 2.35 10.00; Ir 1.36 -2.35 -10.00; Ir 2.72 0.00 -10.00; Ir -1.36 -2.35 -10.00; Ir 1.36 2.36 -10.00; Ir -2.72 0.00 -10.00; Ir -1.36 2.36 -10.00; Ir 4.08 -2.35 10.00; Ir -4.08 -2.35 10.00; Ir 4.08 -2.35 -10.00; Ir -4.08 -2.35 -10.00; Ir 5.44 0.00 10.00; Ir -5.44 0.00 10.00; Ir 5.44 0.00 -10.00; Ir -5.44 0.00 -10.00; Ir 0.00 -1.57 12.21; Ir 1.36 0.79 12.21; Ir -1.36 0.79 12.22; Ir 1.36 -0.78 -12.23; Ir 0.00 1.57 -12.23; Ir -1.36 -0.78 -12.23; Ir 2.72 -1.57 12.22; Ir -2.72 -1.57 12.22; Ir 0.00 3.14 12.22; Ir 0.00 -3.14 -12.23; Ir 2.72 1.57 -12.23; Ir -2.72 1.57 -12.23; Ir 8.16 0.00 10.00; Ir 1.36 -3.92 12.22; Ir 4.08 0.79 12.22; Ir -4.08 0.79 12.22; Ir 8.15 0.00 -10.00; Ir 2.72 -3.14 -12.23; Ir 4.08 -0.78 -12.23; Ir -2.72 -3.14 -12.23; Ir -4.08 -0.78 -12.23; Ir 5.44 -1.57 12.22; Ir -5.44 -1.57 12.22; Ir 6.80 0.79 12.22; Ir 6.79 -0.78 -12.23; Ir -6.80 -0.78 -12.23"}, "run_times": ["relaxations with the learned potential PET-MAD, which propose the guest's sites, 4 runs (108 to 144 atoms): 107 to 259 s each on 16 vCPUs (AMD EPYC, Intel Xeon).", "r²SCAN relaxation, 3 runs (108 to 109 atoms): 135 to 345 s each on 8 vCPUs (AMD EPYC).", "r²SCAN single point, with a search for lower electronic states, in the DFT code, 9 runs (108 to 145 atoms): 302 to 2,619 s each on 16 vCPUs (AMD EPYC, Intel Xeon).", "PBEsol stresses of the perfect crystal, for its lattice, in the DFT code (1 atoms): 5 s on 16 vCPUs (AMD EPYC).", "PBEsol single point, with a search for lower electronic states, in the DFT code, 2 runs (108 to 109 atoms): 139 to 196 s each on 8 vCPUs (AMD EPYC).", "RPBE stresses of the perfect crystal, for its lattice, in the DFT code (1 atoms): 5 s on 16 vCPUs (AMD EPYC).", "RPBE single point, with a search for lower electronic states, in the DFT code, 2 runs (108 to 109 atoms): 145 to 190 s each on 8 vCPUs (AMD EPYC).", "r²SCAN relaxation, 12 runs (144 to 145 atoms): 202 to 1,751 s each on 16 vCPUs (AMD EPYC, Intel Xeon).", "PBEsol single point, with a search for lower electronic states, in the DFT code (145 atoms): 414 s on 16 vCPUs (AMD EPYC).", "PBEsol single point, with a search for lower electronic states, in the DFT code, 2 runs (144 atoms): 25 to 39 s each on one H200.", "RPBE single point, with a search for lower electronic states, in the DFT code (145 atoms): 591 s on 16 vCPUs (Intel Xeon).", "RPBE single point, with a search for lower electronic states, in the DFT code, 2 runs (144 atoms): 25 to 37 s each on one H200.", "r²SCAN single point, with a search for lower electronic states, in the DFT code (144 atoms): 113 s on one H200.", "r²SCAN single point, with a search for lower electronic states, in the DFT code, in which at least one calculation stopped for want of memory, 2 runs: 140 to 152 s each on 16 vCPUs (Intel Xeon).", "r²SCAN single point, with a search for lower electronic states, in the DFT code, 2 runs (145 atoms): 2,206 to 2,831 s each on 32 vCPUs (AMD EPYC, Intel Xeon).", "PBEsol single point, with a search for lower electronic states, in the DFT code, 2 runs (145 atoms): 35 to 38 s each on one H100.", "RPBE single point, with a search for lower electronic states, in the DFT code, 2 runs (145 atoms): 44 to 54 s each on one H100."]}